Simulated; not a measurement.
{"material": "Fd-3m YIr₂(110) on F-43m YNiBi(110)", "family": "metals on semiconductors and insulators", "design": {"substrate": "YNiBi", "film": "YIr2", "fit": 1}, "method": "One abrupt interface between two stoichiometric slabs in vacuum, at 0 K, with the film strained to the substrate. Indices are on the axes of each space group's standard setting. Each crystal was relaxed beforehand in r²SCAN+rVV10 in VASP. The learned potential PET-MAD ranked its faces and endings, and with D3 chose the arrangement, and but for magnetic metals and some other magnets set the film's thinning and inner displacements and each slab's far face, which DFT holds as they are. r²SCAN+rVV10 in our DFT code (PAW, 480 eV, dipole correction) relaxed up to 6 Å on each side of the interface, and the same atoms of each slab alone, for up to three pairs of endings. The values are those of the pair with the highest work of separation less the cost of its two cuts, which is the potential's less what the bare slabs gain in DFT. Band edges are those of the unstrained bulk crystals in HSE06, plus any spin–orbit shift from r²SCAN in VASP, lined up by the atoms' potentials in each slab's middle, and followed to the interface along any field there.", "check_against_measurements": {"summary": "The barriers were compared with published measurements on 249 pairs, whatever face was measured and with a pair's two barriers related by its measured gap, and were 0.45 eV off for electrons and 0.53 for holes (root mean square), with the largest misses on wide gaps. Their differences between two substrates under one metal beat predicting none, though for electrons only narrowly without the gaps of over 5 eV, but those between two metals on one substrate didn't: they were 0.44 eV off against 0.38, though 70% of those measured at 0.2 eV or more had the right sign. The works were compared with those of 62 pairs, mostly from liquid drops on ceramics or glass and then raised by 28% (the median by which the solid metals' calculated surface energies exceed their liquids' measured surface tensions), and were 0.76 J/m² too high on average, most of all on nitrides, SiC and diamond, and their differences were worse than predicting none (1.04 against 0.54 J/m²). The dipole is unchecked. Where two metals' barriers were calculated to differ by 0.65 eV or more, the measured difference was typically a third of that, so a ranking of metals is the calculation's, and may not hold in real contacts. The 25 electron barriers that were calculated at 0.6 eV or less, with 1.5 eV or more for holes, were 0.5 eV too low on average. About a fifth of the library was added after this comparison: most of its magnets, ordered alloys and semimetals, every crystal of over 24 atoms, and those with Pr, Nd or a noble gas. Eleven electron barriers with those metals, seven of them Cr's, were then 0.77 eV off, or 0.43 without Cr on BN, which was 2.2 eV too low. Three more were stopped unfinished.", "properties": {"electron barrier": {"bar": "missed, with an error in a change of substrate of 0.63 eV, against a bar of 0.40 and 1.31 for predicting no change", "least_change_taken_as_resolved": "0.65 eV"}, "hole barrier": {"bar": "missed, with an error in a change of substrate of 0.80 eV, against a bar of 0.40 and 1.71 for predicting no change", "least_change_taken_as_resolved": "0.8 eV"}}, "failed": {"a barrier's change between two metals on one substrate": "an error of 0.44 eV, against a bar of 0.40 and 0.38 for predicting no change", "work of separation": "an error in a change of 1.04 J/m², against a bar of 0.45 and 0.54 for predicting no change"}}, "known_limit": "Against measurements of liquid metals on crystals with a gap, this method's works of separation did worse than predicting no change. They are those of ideal, clean faces, and can be many times the measured ones, above all on diamond, SiC and nitrides. Our DFT code often warns that a k-mesh, which is shifted off Γ, lacks the crystal's symmetry. For 107 bulk crystals with that warning, the HSE06 gaps were within 0.1 eV of VASP's. Its effect on the slabs is untested.", "warnings": ["Spin–orbit coupling may close or invert YNiBi's gap, which these edges don't allow for, so they may be out by a few tenths of an eV.", "Nothing tests how far the two crystals would react in time, or whether this interface could be grown. Other faces, endings or oxygen contents can give very different values."], "caution": "Some of these results are doubtful; see the notes after them.", "substrate": {"formula": "YNiBi", "space_group": "F-43m", "lattice_lengths_A": [6.427, 6.427, 6.427], "face": "(110)", "cells_in_the_ending": 1, "outer_planes_before_relaxing": "YNiBi, YNiBi at 2.3 Å", "on_the_relaxed_bare_face": "each element's outermost atom lies at a depth of 0.0 Å for Bi, 0.2 Å for Y and 0.4 Å for Ni", "hse06_gap_eV": 0.22, "r2scan_rvv10_gap_without_spin_orbit_coupling_eV": 0.3, "spin_orbit_coupling_included": true, "bare_ionisation_energy_eV": 3.67, "bare_electron_affinity_eV": 3.45}, "film": {"formula": "YIr2", "space_group": "Fd-3m", "lattice_lengths_A": [7.514, 7.514, 7.514], "face": "(110)", "cells_in_the_ending": 1, "outer_planes_before_relaxing": "Ir₂, Y₂Ir₂ at 1.3 Å, Ir₂ at 2.7 Å", "on_the_relaxed_bare_face": "each element's outermost atom lies at a depth of 0.0 Å for Ir and 0.9 Å for Y", "note": "The lattice lengths are the unstrained crystal's, and the bare levels the strained film's.", "bare_work_function_eV": 4.49}, "fit": "2 cells of YIr₂(110) on 3 of YNiBi(110), with [001] along [1-1-2], in 87.6 Å² and 150 atoms; the film is strained by +4.8% and +4.8% in the plane and −4.0% along its normal", "values": {"electron_barrier_eV": 0.29, "hole_barrier_eV": -0.08, "work_of_separation_J_per_m2": 2.96, "shortest_distance_across_A": 2.32, "interface_dipole_eV": 0.74}, "standard_errors": {"electron_barrier_eV": 0.2, "hole_barrier_eV": 0.2, "interface_dipole_eV": 0.2}, "definitions": {"electron_barrier_eV": "The substrate's conduction edge less the Fermi level.", "hole_barrier_eV": "The Fermi level less the substrate's valence edge.", "work_of_separation_J_per_m2": "The energy to part the interface into two relaxed slabs, with the film still strained.", "shortest_distance_across_A": "The shortest distance between an atom of the substrate and one of the film.", "interface_dipole_eV": "How far joining raises the film's levels against the substrate's, from where a common vacuum level puts them.", "standard_errors": "Rough allowances for tied endings, a field in a slab, charge in r²SCAN's bands or a semimetal's gap on the k-mesh. They aren't statistical, and leave out the method's own error."}, "search": ["the learned potential PET-MAD, with D3's dispersion, relaxed 32 placings of 3 pairs of endings, and has a work of separation of 3.08 J/m² for this one", "YNiBi ends, before relaxing and in one cell of its face, in YNiBi, YNiBi at 2.3 Å", "YIr₂ ends, before relaxing and in one cell of its face, in Ir₂, Y₂Ir₂ at 1.3 Å, Ir₂ at 2.7 Å"], "other_endings": ["in the same DFT with YIr₂ ending in Ir, Y₂Ir₂ at 1.3 Å, Ir₂ at 2.7 Å (the cut goes through a plane of Ir₂, and leaves it partly filled, with Ir), which ranks 0.39 J/m² behind: electron barrier 0.26 eV, hole barrier −0.04 eV, dipole +0.45 eV and work of separation 2.50 J/m², with a bare work function of 4.16 eV for YIr₂ and Ir–Ni nearest across (its joined cell's furthest atom, of Ni, moved 1.44 Å; less sure, for charge in r²SCAN's own bands, a negative barrier and a rearranged joined cell)", "in the same DFT with YIr₂ ending in Y₂Ir₂, Ir₂ at 1.3 Å, Y₂Ir₂ at 2.7 Å, which ranks 0.77 J/m² behind: electron barrier 0.20 eV, hole barrier 0.02 eV, dipole −0.07 eV and work of separation 2.21 J/m², with a bare work function of 3.58 eV for YIr₂ and Ir–Ni nearest across (its joined cell's furthest atom, of Y, moved 0.48 Å; less sure, for charge in r²SCAN's own bands)"], "bonding": "shortest distance across 2.32 Å (Ir–Ni, the film's atom first); contacts within 1.17 times their covalent radii and 0.7 Å of both atoms' shortest: Ir–Ni 5.7 per nm² at 2.32–2.74 Å, Ir–Bi 4.6 per nm² at 2.82–3.00 Å, Ir–Y 10.3 per nm² at 2.84–3.39 Å, Y–Ni 2.3 per nm² at 3.03–3.12 Å, Y–Bi 4.6 per nm² at 3.24–3.39 Å, Y–Y 4.6 per nm² at 3.31–3.48 Å", "structure": {"cell_A": [[4.545, 6.427, 0.0], [-9.09, 6.427, 0.0], [0.0, 0.0, 48.0]], "symbols": "Y Ni Bi Y Ni Bi Y Ni Bi Y Ni Bi Y Ni Bi Y Ni Bi Y Ni Bi Y Ni Bi Y Ni Bi Y Ni Bi Y Ni Bi Y Ni Bi Y Ni Bi Y Ni Bi Y Ni Bi Y Ni Bi Y Ni Bi Y Ni Bi Y Ni Bi Y Ni Bi Y Ni Bi Y Ni Bi Y Ni Bi Y Ni Bi Y Ni Bi Y Ni Bi Y Ni Bi Y Ni Bi Y Ni Bi Y Ni Bi Y Y Ir Ir Ir Ir Y Y Ir Ir Ir Ir Y Y Ir Ir Ir Ir Y Y Ir Ir Ir Ir Y Y Ir Ir Ir Ir Y Y Ir Ir Ir Ir Y Y Ir Ir Ir Ir Y Y Ir Ir Ir Ir Y Y Ir Ir Ir Ir Y Y Ir Ir Ir Ir", "substrate_atoms": 90, "positions_from_the_learned_potential_A": [[-2.28, 9.63, 7.38], [-4.55, 7.96, 7.53], [-2.27, 6.47, 7.21], [-4.55, 6.43, 9.59], [-2.27, 11.25, 9.58], [-4.55, 9.66, 9.61], [-2.27, 9.64, 11.89], [-4.54, 8.03, 11.89], [-2.27, 6.43, 11.89], [-4.54, 6.43, 14.16], [-2.27, 11.25, 14.16], [-4.54, 9.64, 14.16], [-2.27, 9.64, 16.44], [-4.54, 8.03, 16.44], [-2.27, 6.43, 16.44], [-4.54, 6.43, 18.71], [-2.27, 11.25, 18.71], [-4.54, 9.64, 18.71], [-2.27, 9.64, 20.98], [-4.54, 8.03, 20.98], [-2.27, 6.43, 20.98], [-4.53, 6.42, 23.23], [-6.82, 4.83, 23.18], [-4.58, 9.65, 23.24], [-2.29, 9.6, 25.36], [-4.54, 8.0, 25.53], [-2.34, 6.43, 25.51], [-4.72, 6.28, 28.1], [-6.81, 4.84, 27.29], [-4.49, 9.61, 27.84], [-6.82, 9.63, 7.38], [-0.0, 1.53, 7.53], [-6.82, 6.47, 7.21], [-4.55, 12.85, 9.59], [2.27, 4.82, 9.58], [-0.0, 3.23, 9.61], [-6.82, 9.64, 11.89], [0.0, 1.61, 11.89], [-6.82, 6.43, 11.89], [0.0, 0.0, 14.16], [2.27, 4.82, 14.16], [0.0, 3.21, 14.16], [2.27, 3.21, 16.44], [0.0, 1.61, 16.44], [-6.82, 6.43, 16.44], [0.0, 0.0, 18.71], [2.27, 4.82, 18.71], [0.0, 3.21, 18.71], [2.27, 3.21, 20.98], [0.0, 1.61, 20.98], [-6.82, 6.43, 20.98], [4.52, 6.44, 23.26], [2.28, 4.81, 23.29], [-0.01, 3.22, 23.31], [2.31, 3.26, 25.63], [0.01, 1.65, 25.56], [-6.81, 6.51, 25.41], [-8.7, 6.59, 28.12], [2.4, 4.85, 28.1], [0.04, 3.21, 27.86], [-2.28, 3.21, 7.38], [-0.0, 7.96, 7.53], [2.27, 6.47, 7.21], [-0.0, 6.43, 9.59], [-2.27, 4.82, 9.58], [-4.55, 3.23, 9.61], [-2.27, 3.21, 11.89], [-0.0, 8.03, 11.89], [2.27, 6.43, 11.89], [0.0, 6.43, 14.16], [-2.27, 4.82, 14.16], [-4.54, 3.21, 14.16], [-2.27, 3.21, 16.44], [-0.0, 8.03, 16.44], [2.27, 6.43, 16.44], [0.0, 6.43, 18.71], [-2.27, 4.82, 18.71], [0.0, 9.64, 18.71], [-2.27, 3.21, 20.98], [-0.0, 8.03, 20.98], [2.27, 6.43, 20.98], [0.02, 6.4, 23.27], [-2.27, 4.8, 23.27], [-4.51, 3.21, 23.23], [-2.31, 3.24, 25.67], [-0.01, 8.0, 25.43], [2.36, 6.45, 25.66], [-0.07, 6.34, 27.7], [-2.49, 3.9, 28.51], [-0.19, 9.46, 27.74], [-4.93, 11.37, 40.79], [0.6, 4.73, 40.79], [-2.17, 3.22, 40.63], [0.1, 1.61, 40.63], [2.34, 7.19, 39.8], [-6.68, 8.91, 39.8], [-0.5, 3.17, 38.28], [-8.38, 6.5, 38.28], [2.37, 4.83, 38.41], [0.1, 6.44, 38.41], [-6.7, 8.88, 37.18], [2.35, 7.21, 37.18], [-5.03, 11.24, 35.84], [0.68, 4.86, 35.84], [-2.18, 3.23, 35.84], [0.1, 1.62, 35.84], [2.37, 7.24, 34.56], [-6.72, 8.85, 34.56], [-0.48, 3.19, 33.3], [-8.4, 6.5, 33.24], [2.35, 4.81, 33.27], [0.1, 6.47, 33.27], [-6.7, 8.82, 31.95], [2.36, 7.21, 31.98], [-5.1, 11.27, 30.76], [0.63, 4.79, 30.71], [-2.15, 3.18, 30.88], [0.09, 1.62, 30.72], [2.32, 7.08, 29.43], [-6.77, 8.86, 29.34], [-0.39, 8.16, 40.79], [-3.95, 7.95, 40.79], [-6.71, 6.44, 40.63], [-4.44, 4.83, 40.63], [-2.21, 10.4, 39.8], [-2.13, 5.7, 39.8], [-5.05, 6.38, 38.28], [-3.83, 3.28, 38.28], [-2.17, 8.05, 38.41], [-4.45, 9.65, 38.41], [-2.15, 5.66, 37.18], [-2.19, 10.43, 37.18], [-0.49, 8.02, 35.84], [-3.86, 8.07, 35.84], [-6.73, 6.44, 35.84], [-4.45, 4.84, 35.84], [-2.17, 10.46, 34.56], [-2.17, 5.64, 34.56], [-5.04, 6.41, 33.25], [-3.84, 3.26, 33.31], [-2.14, 8.07, 33.29], [-4.46, 9.66, 33.27], [-2.17, 5.61, 32.04], [-2.21, 10.53, 32.02], [-0.39, 8.18, 30.7], [-3.84, 8.12, 30.78], [-6.69, 6.46, 30.61], [-4.45, 4.82, 30.75], [-2.22, 10.44, 29.49], [-2.13, 6.04, 29.59]], "relaxed_positions_A": [[-2.28, 9.63, 7.38], [-4.55, 7.96, 7.53], [-2.27, 6.47, 7.21], [-4.55, 6.43, 9.59], [-2.27, 11.25, 9.58], [-4.55, 9.66, 9.61], [-2.27, 9.64, 11.89], [-4.54, 8.03, 11.89], [-2.27, 6.43, 11.89], [-4.54, 6.43, 14.16], [-2.27, 11.25, 14.16], [-4.54, 9.64, 14.16], [-2.27, 9.64, 16.44], [-4.54, 8.03, 16.44], [-2.27, 6.43, 16.44], [-4.54, 6.43, 18.71], [-2.27, 11.25, 18.71], [-4.54, 9.64, 18.71], [-2.27, 9.64, 20.98], [-4.54, 8.03, 20.98], [-2.27, 6.43, 20.98], [-4.53, 6.43, 23.23], [-6.82, 4.83, 23.19], [-4.57, 9.65, 23.23], [-2.29, 9.63, 25.37], [-4.54, 8.03, 25.54], [-2.32, 6.45, 25.48], [-4.6, 6.24, 28.06], [-6.79, 4.82, 27.35], [-4.51, 9.59, 27.85], [-6.82, 9.63, 7.38], [-0.0, 1.53, 7.53], [-6.82, 6.47, 7.21], [-4.55, 12.85, 9.59], [2.27, 4.82, 9.58], [-0.0, 3.23, 9.61], [-6.82, 9.64, 11.89], [0.0, 1.61, 11.89], [-6.82, 6.43, 11.89], [0.0, 0.0, 14.16], [2.27, 4.82, 14.16], [0.0, 3.21, 14.16], [2.27, 3.21, 16.44], [0.0, 1.61, 16.44], [-6.82, 6.43, 16.44], [0.0, 0.0, 18.71], [2.27, 4.82, 18.71], [0.0, 3.21, 18.71], [2.27, 3.21, 20.98], [0.0, 1.61, 20.98], [-6.82, 6.43, 20.98], [4.53, 6.45, 23.26], [2.28, 4.82, 23.28], [-0.0, 3.22, 23.29], [2.33, 3.25, 25.58], [0.02, 1.63, 25.57], [-6.8, 6.5, 25.43], [-8.74, 6.59, 28.13], [2.39, 4.86, 28.14], [0.1, 3.24, 27.77], [-2.28, 3.21, 7.38], [-0.0, 7.96, 7.53], [2.27, 6.47, 7.21], [-0.0, 6.43, 9.59], [-2.27, 4.82, 9.58], [-4.55, 3.23, 9.61], [-2.27, 3.21, 11.89], [0.0, 8.03, 11.89], [2.27, 6.43, 11.89], [0.0, 6.43, 14.16], [-2.27, 4.82, 14.16], [-4.54, 3.21, 14.16], [-2.27, 3.21, 16.44], [0.0, 8.03, 16.44], [2.27, 6.43, 16.44], [0.0, 6.43, 18.71], [-2.27, 4.82, 18.71], [0.0, 9.64, 18.71], [-2.27, 3.21, 20.98], [0.0, 8.03, 20.98], [2.27, 6.43, 20.98], [0.02, 6.42, 23.26], [-2.27, 4.81, 23.24], [-4.51, 3.21, 23.22], [-2.3, 3.26, 25.63], [0.0, 8.03, 25.44], [2.35, 6.46, 25.65], [-0.11, 6.36, 27.71], [-2.37, 3.81, 28.53], [-0.15, 9.46, 27.74], [-4.96, 11.36, 40.82], [0.57, 4.72, 40.82], [-2.19, 3.21, 40.66], [0.08, 1.6, 40.66], [2.31, 7.17, 39.83], [-6.7, 8.89, 39.83], [-0.53, 3.16, 38.31], [-8.4, 6.48, 38.31], [2.35, 4.82, 38.44], [0.07, 6.43, 38.44], [-6.72, 8.86, 37.2], [2.33, 7.2, 37.2], [-5.06, 11.22, 35.87], [0.66, 4.84, 35.86], [-2.21, 3.21, 35.86], [0.07, 1.61, 35.87], [2.35, 7.23, 34.59], [-6.74, 8.84, 34.59], [-0.51, 3.17, 33.33], [-8.43, 6.47, 33.26], [2.33, 4.8, 33.31], [0.08, 6.45, 33.31], [-6.73, 8.83, 32.01], [2.33, 7.16, 32.04], [-5.15, 11.24, 30.75], [0.6, 4.76, 30.7], [-2.17, 3.14, 30.93], [0.08, 1.62, 30.8], [2.31, 7.11, 29.51], [-6.83, 8.86, 29.41], [-0.41, 8.14, 40.82], [-3.97, 7.93, 40.82], [-6.74, 6.42, 40.66], [-4.47, 4.81, 40.66], [-2.23, 10.39, 39.83], [-2.16, 5.68, 39.83], [-5.07, 6.37, 38.31], [-3.86, 3.27, 38.31], [-2.2, 8.03, 38.44], [-4.47, 9.64, 38.44], [-2.18, 5.65, 37.2], [-2.22, 10.41, 37.2], [-0.51, 8.01, 35.87], [-3.89, 8.06, 35.86], [-6.75, 6.42, 35.86], [-4.47, 4.82, 35.87], [-2.2, 10.44, 34.59], [-2.2, 5.63, 34.59], [-5.06, 6.39, 33.28], [-3.87, 3.24, 33.32], [-2.16, 8.06, 33.31], [-4.48, 9.65, 33.32], [-2.2, 5.61, 32.09], [-2.24, 10.49, 32.06], [-0.4, 8.15, 30.69], [-3.85, 8.11, 30.78], [-6.7, 6.49, 30.71], [-4.5, 4.82, 30.81], [-2.21, 10.49, 29.54], [-2.15, 5.95, 29.64]], "largest_force_eV_per_A": 0.068}, "notes_on_the_results": {"warnings": ["The Fermi level has reached r²SCAN's own valence band, whose carriers hold it back, so the barriers are less sure. The edges are read just behind the relaxed atoms.", "A negative barrier's size isn't reliable, since the edges were corrected after the charge had settled, and the k-mesh misses the band's extremum. It means that there is little or no barrier, and that the other is about the gap.", "The joined cell has rearranged, moving an atom of Ni in YNiBi by 1.3 Å, and another search could end elsewhere."]}, "run_times": ["structure search with the learned potential PET-MAD and D3 (150 atoms): 279 s on 16 vCPUs (AMD EPYC).", "r²SCAN+rVV10 potentials and edges of a bulk crystal in our DFT code (3 atoms): 10 s on 16 vCPUs (AMD EPYC).", "HSE06 band edges of a bulk crystal in our DFT code (3 atoms): 12 s on 16 vCPUs (AMD EPYC).", "r²SCAN+rVV10 relaxation of a slab in our DFT code, 7 runs (60 to 150 atoms): 125 to 843 s each on 16 vCPUs (Intel Xeon).", "r²SCAN+rVV10 single point of a slab in our DFT code, 3 runs (150 atoms): 281 to 391 s each on 60 vCPUs (Intel Xeon).", "r²SCAN+rVV10 single point of a slab in our DFT code, 4 runs (60 to 90 atoms): 110 to 230 s each on 16 vCPUs (Intel Xeon)."]}